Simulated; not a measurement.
{"material": "Fm-3m RbBr(110) on Cmcm DyCl₃(010)", "family": "junctions of semiconductors and insulators", "design": {"substrate": "DyCl3", "film": "RbBr", "fit": 1}, "method": "One abrupt interface between two stoichiometric slabs in vacuum, at 0 K, with the film strained to the substrate. Indices are on the axes of each space group's standard setting. Each crystal was relaxed beforehand in r²SCAN+rVV10 in VASP. The learned potential PET-MAD ranked its faces and endings, and with D3 chose the arrangement, and but for magnetic metals and some other magnets set the film's thinning and inner displacements and each slab's far face, which DFT holds as they are. r²SCAN+rVV10 in our DFT code (PAW, 480 eV, dipole correction) relaxed up to 6 Å on each side of the interface, and the same atoms of each slab alone, for up to three pairs of endings. The values are those of the pair with the highest work of separation less the cost of its two cuts, which is the potential's less what the bare slabs gain in DFT. Band edges are those of the unstrained bulk crystals in HSE06, plus any spin–orbit shift from r²SCAN in VASP, lined up by the atoms' potentials in each slab's middle, and followed to the interface along any field there.", "check_against_measurements": {"summary": "The valence offsets were compared with published measurements on 103 pairs, whatever face was measured, and the conduction offsets on 40, many of them derived from measured gaps. They were 0.91 and 0.93 eV off (root mean square). Half of the valence offsets were within 0.38 eV, but 19 missed by over 1 eV, and the worst by 3.9 eV. Sorted afterwards, those with a face that is said to be made neutral by a partly filled plane, or with a warning of a field, did no better than predicting no change, and those with a gap of over 6 eV were about 1.2 eV off. The work and the dipole are unchecked. About a fifth of the library was added after this comparison: most of its magnets, ordered alloys and semimetals, every crystal of over 24 atoms, and those with Pr, Nd or a noble gas.", "properties": {"valence offset": {"bar": "missed, with a mean error in a change of 0.92 eV, against a bar of 0.35 and 1.76 for predicting no change", "least_change_taken_as_resolved": "0.95 eV"}, "conduction offset": {"bar": "missed, with a mean error in a change of 0.70 eV, against a bar of 0.35 and 1.42 for predicting no change", "least_change_taken_as_resolved": "0.95 eV"}}}, "known_limit": "Where our DFT code holds a lanthanide's 4f shell in the core, it uses pslibrary's PAW files with an added f projector. That projector was set by agreement with VASP, so a repeat in VASP isn't wholly independent. Our DFT code often warns that a k-mesh, which is shifted off Γ, lacks the crystal's symmetry. For 107 bulk crystals with that warning, the HSE06 gaps were within 0.1 eV of VASP's. Its effect on the slabs is untested.", "warnings": ["The 4f electrons of Dy are held in the core, as for a trivalent atom, by pslibrary's PAW files with an added f projector that was set by agreement with VASP.", "Nothing tests how far the two crystals would react in time, or whether this interface could be grown. Other faces, endings or oxygen contents can give very different values."], "substrate": {"formula": "DyCl3", "space_group": "Cmcm", "lattice_lengths_A": [3.777, 11.799, 8.463], "face": "(010)", "cells_in_the_ending": 1, "outer_planes_before_relaxing": "Cl, Cl₂ at 0.7 Å, Dy₂ at 1.9 Å", "on_the_relaxed_bare_face": "each element's outermost atom lies at a depth of 0.0 Å for Cl and 1.8 Å for Dy", "hse06_gap_eV": 4.78, "r2scan_rvv10_gap_without_spin_orbit_coupling_eV": 3.98, "spin_orbit_coupling_included": true, "bare_ionisation_energy_eV": 8.35, "bare_electron_affinity_eV": 3.57}, "film": {"formula": "RbBr", "space_group": "Fm-3m", "lattice_lengths_A": [6.857, 6.857, 6.857], "face": "(110)", "cells_in_the_ending": 1, "outer_planes_before_relaxing": "RbBr, RbBr at 2.4 Å", "on_the_relaxed_bare_face": "each element's outermost atom lies at a depth of 0.0 Å for Br and 0.0 Å for Rb", "note": "The lattice lengths are the unstrained crystal's, and the bare levels the strained film's.", "hse06_gap_eV": 5.36, "r2scan_rvv10_gap_without_spin_orbit_coupling_eV": 4.85, "spin_orbit_coupling_included": true, "bare_ionisation_energy_eV": 6.39, "bare_electron_affinity_eV": 1.03}, "fit": "3 cells of RbBr(110) on 3 of DyCl₃(010), with [1-1-2] along [001], in 95.9 Å² and 144 atoms; the film is strained by +0.8% and −4.6% in the plane and +2.1% along its normal", "values": {"valence_offset_eV": 1.93, "conduction_offset_eV": 2.5, "work_of_separation_J_per_m2": 0.17, "shortest_distance_across_A": 3.39, "interface_dipole_eV": -0.04, "alignment": "staggered (type II), with the lower conduction edge in DyCl₃ and the higher valence edge in RbBr"}, "standard_errors": {}, "definitions": {"valence_offset_eV": "The film's valence edge less the substrate's.", "conduction_offset_eV": "The film's conduction edge less the substrate's.", "work_of_separation_J_per_m2": "The energy to part the interface into two relaxed slabs, with the film still strained.", "shortest_distance_across_A": "The shortest distance between an atom of the substrate and one of the film.", "interface_dipole_eV": "How far joining raises the film's levels against the substrate's, from where a common vacuum level puts them."}, "search": ["the learned potential PET-MAD, with D3's dispersion, relaxed 32 placings, and has a work of separation of 0.21 J/m² for this one", "DyCl₃ ends, before relaxing and in one cell of its face, in Cl, Cl₂ at 0.7 Å, Dy₂ at 1.9 Å", "RbBr ends, before relaxing and in one cell of its face, in RbBr, RbBr at 2.4 Å", "the potential has no spin, and was given Y in place of Dy"], "other_endings": [], "bonding": "shortest distance across 3.39 Å (Br–Cl, the film's atom first); contacts within 1.17 times their covalent radii and 0.7 Å of both atoms' shortest: Rb–Cl 6.3 per nm² at 3.58–3.68 Å", "structure": {"cell_A": [[0.0, 8.463, 0.0], [-11.331, 0.0, 0.0], [0.0, 0.0, 56.0]], "symbols": "Cl Cl Cl Dy Dy Cl Cl Cl Cl Cl Cl Dy Dy Cl Cl Cl Cl Cl Cl Dy Dy Cl Cl Cl Cl Cl Cl Dy Dy Cl Cl Cl Cl Cl Cl Dy Dy Cl Cl Cl Cl Cl Cl Dy Dy Cl Cl Cl Cl Cl Cl Dy Dy Cl Cl Cl Cl Cl Cl Dy Dy Cl Cl Cl Cl Cl Cl Dy Dy Cl Cl Cl Cl Cl Cl Dy Dy Cl Cl Cl Cl Cl Cl Dy Dy Cl Cl Cl Cl Cl Cl Dy Dy Cl Cl Cl Rb Br Rb Br Rb Br Rb Br Rb Br Rb Br Rb Br Rb Br Rb Br Rb Br Rb Br Rb Br Rb Br Rb Br Rb Br Rb Br Rb Br Rb Br Rb Br Rb Br Rb Br Rb Br Rb Br Rb Br", "substrate_atoms": 96, "positions_from_the_learned_potential_A": [[-5.67, 2.12, 7.18], [-3.78, 7.88, 7.91], [-3.78, 4.81, 7.91], [-7.55, 2.12, 9.02], [-5.67, 6.35, 9.24], [-5.66, 0.56, 10.33], [-5.66, 3.67, 10.33], [-3.78, 6.35, 11.09], [-7.55, 2.12, 13.1], [-5.67, 7.9, 13.83], [-5.67, 4.8, 13.83], [-5.67, 2.12, 14.95], [-7.55, 6.35, 15.11], [-7.55, 0.56, 16.24], [-7.55, 3.67, 16.24], [-5.67, 6.35, 16.97], [-5.67, 2.12, 19.0], [-3.78, 7.9, 19.73], [-3.78, 4.8, 19.73], [-7.55, 2.12, 20.85], [-5.67, 6.35, 21.01], [-5.67, 0.56, 22.14], [-5.67, 3.67, 22.14], [-3.78, 6.35, 22.87], [-7.51, 2.11, 24.91], [-5.68, 7.89, 25.66], [-5.65, 4.78, 25.66], [-5.67, 2.11, 26.83], [-7.57, 6.32, 26.89], [-7.59, 0.55, 28.08], [-7.6, 3.65, 28.06], [-5.67, 6.34, 28.81], [-1.89, 2.12, 7.18], [-11.33, 7.88, 7.91], [-0.0, 4.81, 7.91], [-3.78, 2.12, 9.02], [-1.89, 6.35, 9.24], [-1.89, 0.56, 10.33], [-1.89, 3.67, 10.33], [-0.0, 6.35, 11.09], [-3.78, 2.12, 13.1], [-1.89, 7.9, 13.83], [-1.89, 4.8, 13.83], [-1.89, 2.12, 14.95], [-3.78, 6.35, 15.11], [-3.78, 0.56, 16.24], [-3.78, 3.67, 16.24], [-1.89, 6.35, 16.97], [-1.89, 2.12, 19.0], [-0.0, 7.9, 19.73], [-0.0, 4.8, 19.73], [-3.78, 2.12, 20.85], [-1.89, 6.35, 21.01], [-1.89, 0.56, 22.14], [-1.89, 3.67, 22.14], [-0.0, 6.35, 22.87], [-3.83, 2.11, 24.91], [-1.89, 7.9, 25.59], [-1.91, 4.78, 25.6], [-1.9, 2.1, 26.69], [-3.77, 6.36, 26.9], [-3.74, 0.56, 28.06], [-3.75, 3.66, 28.09], [-1.87, 6.31, 28.71], [-9.44, 2.12, 7.18], [-7.55, 7.88, 7.91], [-7.55, 4.81, 7.91], [-0.0, 2.12, 9.02], [-9.44, 6.35, 9.24], [-9.44, 0.56, 10.33], [-9.44, 3.67, 10.33], [-7.55, 6.35, 11.09], [-11.33, 2.12, 13.1], [-9.44, 7.9, 13.83], [-9.44, 4.8, 13.83], [-9.44, 2.12, 14.95], [-11.33, 6.35, 15.11], [0.0, 0.56, 16.24], [0.0, 3.67, 16.24], [-9.44, 6.35, 16.97], [-9.44, 2.12, 19.0], [-7.55, 7.9, 19.73], [-7.55, 4.8, 19.73], [-11.33, 2.12, 20.85], [-9.44, 6.35, 21.01], [-9.44, 0.56, 22.14], [-9.44, 3.67, 22.14], [-7.55, 6.35, 22.87], [-0.01, 2.11, 24.86], [-9.44, 7.9, 25.59], [-9.45, 4.78, 25.59], [-9.44, 2.11, 26.68], [-0.01, 6.34, 26.86], [-0.01, 0.57, 28.04], [-0.0, 3.64, 28.04], [-9.46, 6.36, 28.7], [-3.83, 0.66, 48.81], [-1.93, 3.47, 48.82], [-0.04, 2.07, 46.42], [-1.93, 7.72, 46.43], [-3.82, 0.65, 43.91], [-5.71, 6.3, 43.91], [-3.82, 4.89, 41.44], [-1.93, 7.71, 41.44], [-3.82, 0.65, 38.96], [-1.93, 3.48, 38.96], [-3.82, 4.89, 36.49], [-1.93, 7.71, 36.49], [-3.91, 0.72, 33.96], [-5.7, 6.3, 33.99], [-3.77, 4.95, 31.52], [-1.92, 7.82, 31.8], [-7.6, 3.48, 48.81], [-5.7, 6.3, 48.82], [-3.81, 4.89, 46.42], [-5.71, 2.08, 46.43], [-7.6, 3.48, 43.91], [-9.49, 0.65, 43.91], [-7.6, 7.71, 41.44], [-5.71, 2.06, 41.44], [-7.6, 3.48, 38.96], [-5.71, 6.3, 38.96], [-7.6, 7.71, 36.49], [-5.71, 2.06, 36.49], [-7.51, 3.44, 33.96], [-9.44, 0.66, 34.0], [-7.59, 7.67, 31.51], [-5.7, 2.09, 31.42], [-0.05, 6.3, 48.81], [-9.48, 0.65, 48.82], [-7.59, 7.71, 46.42], [-9.49, 4.9, 46.43], [-0.04, 6.3, 43.91], [-1.93, 3.48, 43.91], [-0.04, 2.06, 41.44], [-9.49, 4.89, 41.44], [-0.04, 6.3, 38.96], [-9.49, 0.65, 38.96], [-0.04, 2.06, 36.49], [-9.49, 4.89, 36.49], [-0.04, 6.31, 34.03], [-1.95, 3.49, 34.01], [-0.02, 2.08, 31.57], [-9.48, 4.82, 31.8]], "relaxed_positions_A": [[-5.67, 2.12, 7.18], [-3.78, 7.88, 7.91], [-3.78, 4.81, 7.91], [-7.55, 2.12, 9.02], [-5.67, 6.35, 9.24], [-5.66, 0.56, 10.33], [-5.66, 3.67, 10.33], [-3.78, 6.35, 11.09], [-7.55, 2.12, 13.1], [-5.67, 7.9, 13.83], [-5.67, 4.8, 13.83], [-5.67, 2.12, 14.95], [-7.55, 6.35, 15.11], [-7.55, 0.56, 16.24], [-7.55, 3.67, 16.24], [-5.67, 6.35, 16.97], [-5.67, 2.12, 19.0], [-3.78, 7.9, 19.73], [-3.78, 4.8, 19.73], [-7.55, 2.12, 20.85], [-5.67, 6.35, 21.01], [-5.67, 0.56, 22.14], [-5.67, 3.67, 22.14], [-3.78, 6.35, 22.87], [-7.5, 2.11, 24.94], [-5.68, 7.9, 25.68], [-5.65, 4.77, 25.68], [-5.67, 2.1, 26.89], [-7.57, 6.32, 26.91], [-7.6, 0.55, 28.08], [-7.6, 3.66, 28.07], [-5.67, 6.34, 28.8], [-1.89, 2.12, 7.18], [-11.33, 7.88, 7.91], [-0.0, 4.81, 7.91], [-3.78, 2.12, 9.02], [-1.89, 6.35, 9.24], [-1.89, 0.56, 10.33], [-1.89, 3.67, 10.33], [-0.0, 6.35, 11.09], [-3.78, 2.12, 13.1], [-1.89, 7.9, 13.83], [-1.89, 4.8, 13.83], [-1.89, 2.12, 14.95], [-3.78, 6.35, 15.11], [-3.78, 0.56, 16.24], [-3.78, 3.67, 16.24], [-1.89, 6.35, 16.97], [-1.89, 2.12, 19.0], [0.0, 7.9, 19.73], [0.0, 4.8, 19.73], [-3.78, 2.12, 20.85], [-1.89, 6.35, 21.01], [-1.89, 0.56, 22.14], [-1.89, 3.67, 22.14], [0.0, 6.35, 22.87], [-3.84, 2.1, 24.94], [-1.89, 7.9, 25.59], [-1.9, 4.77, 25.59], [-1.9, 2.1, 26.71], [-3.77, 6.35, 26.91], [-3.73, 0.55, 28.07], [-3.73, 3.66, 28.09], [-1.87, 6.31, 28.7], [-9.44, 2.12, 7.18], [-7.55, 7.88, 7.91], [-7.55, 4.81, 7.91], [-0.0, 2.12, 9.02], [-9.44, 6.35, 9.24], [-9.44, 0.56, 10.33], [-9.44, 3.67, 10.33], [-7.55, 6.35, 11.09], [-11.33, 2.12, 13.1], [-9.44, 7.9, 13.83], [-9.44, 4.8, 13.83], [-9.44, 2.12, 14.95], [-11.33, 6.35, 15.11], [0.0, 0.56, 16.24], [0.0, 3.67, 16.24], [-9.44, 6.35, 16.97], [-9.44, 2.12, 19.0], [-7.55, 7.9, 19.73], [-7.55, 4.8, 19.73], [-11.33, 2.12, 20.85], [-9.44, 6.35, 21.01], [-9.44, 0.56, 22.14], [-9.44, 3.67, 22.14], [-7.55, 6.35, 22.87], [-0.0, 2.1, 24.86], [-9.43, 7.9, 25.59], [-9.44, 4.78, 25.59], [-9.44, 2.11, 26.71], [-0.0, 6.34, 26.86], [-0.0, 0.56, 28.03], [-0.0, 3.64, 28.03], [-9.47, 6.36, 28.7], [-3.82, 0.67, 48.76], [-1.92, 3.49, 48.78], [-0.03, 2.08, 46.38], [-1.92, 7.73, 46.39], [-3.81, 0.67, 43.87], [-5.7, 6.31, 43.87], [-3.81, 4.9, 41.4], [-1.92, 7.72, 41.4], [-3.81, 0.67, 38.92], [-1.92, 3.49, 38.92], [-3.81, 4.9, 36.45], [-1.92, 7.72, 36.45], [-3.9, 0.73, 33.93], [-5.7, 6.31, 33.93], [-3.78, 4.96, 31.51], [-1.92, 7.83, 31.73], [-7.59, 3.49, 48.76], [-5.69, 6.31, 48.78], [-3.8, 4.9, 46.38], [-5.7, 2.09, 46.39], [-7.59, 3.49, 43.87], [-9.48, 0.67, 43.87], [-7.59, 7.72, 41.4], [-5.7, 2.08, 41.4], [-7.59, 3.49, 38.92], [-5.7, 6.31, 38.92], [-7.59, 7.72, 36.45], [-5.7, 2.08, 36.45], [-7.5, 3.44, 33.92], [-9.43, 0.66, 33.94], [-7.6, 7.67, 31.51], [-5.69, 2.09, 31.22], [-0.04, 6.32, 48.76], [-9.47, 0.67, 48.78], [-7.58, 7.72, 46.38], [-9.48, 4.91, 46.39], [-0.03, 6.31, 43.87], [-1.92, 3.49, 43.87], [-0.03, 2.08, 41.4], [-9.48, 4.9, 41.4], [-0.03, 6.31, 38.92], [-9.48, 0.67, 38.92], [-0.03, 2.08, 36.45], [-9.48, 4.9, 36.45], [-0.03, 6.31, 34.01], [-1.96, 3.5, 33.94], [-0.03, 2.08, 31.59], [-9.48, 4.8, 31.72]], "largest_force_eV_per_A": 0.022}, "run_times": ["structure search with the learned potential PET-MAD and D3 (144 atoms): 140 s on 16 vCPUs (AMD EPYC).", "r²SCAN+rVV10 potentials and edges of a bulk crystal in our DFT code, 2 runs (2 to 8 atoms): 4 to 7 s each on 16 vCPUs (AMD EPYC).", "HSE06 band edges of a bulk crystal in our DFT code (8 atoms): 21 s on 16 vCPUs (AMD EPYC).", "HSE06 band edges of a bulk crystal in our DFT code (2 atoms): 5 s on 16 vCPUs (AMD EPYC).", "r²SCAN+rVV10 relaxation of a slab in our DFT code, 3 runs (48 to 144 atoms): 27 to 323 s each on 16 vCPUs (AMD EPYC, Intel Xeon).", "r²SCAN+rVV10 single point of a slab in our DFT code, 3 runs (48 to 144 atoms): 33 to 161 s each on 16 vCPUs (AMD EPYC, Intel Xeon)."]}